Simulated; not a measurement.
{"formula": "NaGaP2Se6", "space_group": "P-31c", "property": "effective masses", "method": {"name": "r²SCAN+rVV10 without spin–orbit coupling or phonons, as the bare bands' conductivity masses, averaged over each edge's carriers at 300 K", "program": "The DFT code and BoltzTraP2 26.3.1", "known_error": "We have no test on bands as narrow as its holes', whose masses depend strongly on the functional, and whose real carriers often hop as small polarons, while in our tests the electrons' masses of 12 semiconductors were 8% off HSE06's."}, "notes": ["A carrier's mass is the harmonic mean over directions.", "The distance to the next band is the least at one k-point, among the states within 0.1 eV of the edge.", "Spin–orbit coupling splits a degenerate valence top, and can make the holes' density-of-states mass lighter.", "Coordinates of k are in the reciprocal axes of the conventional cell.", "The remaining notes are on the crystal's structure and ground state.", "The gap in r²SCAN+rVV10 is typically 20 to 30% too narrow, by our tests."], "values": {"electron_mass_mₑ": 0.28, "electron_masses_by_direction_mₑ": {"in the ab plane": 0.26, "along c": 0.34}, "electron_density_of_states_mass_mₑ": 0.27, "effective_density_of_conduction_states_at_300_K_per_cm3": 3.5e+18, "conduction_bottom_at": "Γ", "distance_to_the_next_conduction_band_eV": 0.62, "hole_mass_mₑ": 3.3, "hole_masses_by_direction_mₑ": {"in the ab plane": 2.5, "along c": 11}, "hole_density_of_states_mass_mₑ": 8.9, "effective_density_of_valence_states_at_300_K_per_cm3": 6.7e+20, "valence_top_at": "near k = (0.64, −0.3, 0.5)", "distance_to_the_next_valence_band_eV": 0.0}, "structure": {"cell": {"a": 6.445, "c": 13.538}, "sites": [["Na", "2c", "1/3", "2/3", 0.25], ["Ga", "2a", 0, 0, 0.25], ["P", "4f", "1/3", "2/3", 0.6674], ["Se", "12i", 0.0279, 0.3199, 0.6221]], "relaxed_in": "r²SCAN+rVV10", "starting_structure": "a guess, made by putting other elements into another crystal's structure, and relaxing or resizing it with learned potentials"}, "ground_state": {"method": "r²SCAN+rVV10", "program": "dft", "energy_above_hull_meV_per_atom": 0, "magnetic_order": "none"}, "notes_on_the_results": {"notes": ["Two bands meet at the valence top, to within 5 meV."]}, "run_times": {"this_property": ["r²SCAN+rVV10 single point with band energies, 6 runs (20 atoms, 32 k-points): from 14 s (bands at 20 k-points) to 85 s (bands at 320 k-points) on 16 vCPUs (Intel Xeon), summing to 4.6 min.", "r²SCAN+rVV10 single point with band energies (20 atoms, 32 k-points, bands at 1 k-point): 30 s on 4 vCPUs (Intel Xeon).", "BoltzTraP2, band interpolation and Boltzmann transport (20 atoms, 10 bands, 412 irreducible k-points): 11 s on 4 vCPUs (Intel Xeon).", "Together these used 76 vCPU-minutes."]}}